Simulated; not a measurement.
{"material": "Pm-3m CsBr(110) on P6₃/mmc MoTe₂(0001)", "family": "junctions of semiconductors and insulators", "design": {"substrate": "MoTe2", "film": "CsBr", "fit": 1}, "method": "One abrupt interface between two stoichiometric slabs in vacuum, at 0 K, with the film strained to the substrate. Indices are on the axes of each space group's standard setting. Each crystal was relaxed beforehand in r²SCAN+rVV10 in VASP. The learned potential PET-MAD ranked its faces and endings, and with D3 chose the arrangement, and but for magnetic metals and some other magnets set the film's thinning and inner displacements and each slab's far face, which DFT holds as they are. r²SCAN+rVV10 in our DFT code (PAW, 480 eV, dipole correction) relaxed up to 6 Å on each side of the interface, and the same atoms of each slab alone, for up to three pairs of endings. The values are those of the pair with the highest work of separation less the cost of its two cuts, which is the potential's less what the bare slabs gain in DFT. Band edges are those of the unstrained bulk crystals in HSE06, plus any spin–orbit shift from r²SCAN in VASP, lined up by the atoms' potentials in each slab's middle, and followed to the interface along any field there.", "check_against_measurements": {"summary": "The valence offsets were compared with published measurements on 103 pairs, whatever face was measured, and the conduction offsets on 40, many of them derived from measured gaps. They were 0.91 and 0.93 eV off (root mean square). Half of the valence offsets were within 0.38 eV, but 19 missed by over 1 eV, and the worst by 3.9 eV. Sorted afterwards, those with a face that is said to be made neutral by a partly filled plane, or with a warning of a field, did no better than predicting no change, and those with a gap of over 6 eV were about 1.2 eV off. The work and the dipole are unchecked. About a fifth of the library was added after this comparison: most of its magnets, ordered alloys and semimetals, every crystal of over 24 atoms, and those with Pr, Nd or a noble gas.", "properties": {"valence offset": {"bar": "missed, with a mean error in a change of 0.92 eV, against a bar of 0.35 and 1.76 for predicting no change", "least_change_taken_as_resolved": "0.95 eV"}, "conduction offset": {"bar": "missed, with a mean error in a change of 0.70 eV, against a bar of 0.35 and 1.42 for predicting no change", "least_change_taken_as_resolved": "0.95 eV"}}}, "warnings": ["Nothing tests how far the two crystals would react in time, or whether this interface could be grown. Other faces, endings or oxygen contents can give very different values."], "substrate": {"formula": "MoTe2", "space_group": "P6_3/mmc", "lattice_lengths_A": [3.546, 3.546, 14.239], "face": "(0001)", "cells_in_the_ending": 1, "outer_planes_before_relaxing": "Te, Mo at 1.8 Å", "on_the_relaxed_bare_face": "each element's outermost atom lies at a depth of 0.0 Å for Te and 1.8 Å for Mo", "hse06_gap_eV": 1.21, "r2scan_rvv10_gap_without_spin_orbit_coupling_eV": 0.9, "spin_orbit_coupling_included": true, "bare_ionisation_energy_eV": 5.14, "bare_electron_affinity_eV": 3.93}, "film": {"formula": "CsBr", "space_group": "Pm-3m", "lattice_lengths_A": [4.271, 4.271, 4.271], "face": "(110)", "cells_in_the_ending": 1, "outer_planes_before_relaxing": "CsBr, CsBr at 3.0 Å", "on_the_relaxed_bare_face": "each element's outermost atom lies at a depth of 0.0 Å for Br and 0.0 Å for Cs", "note": "The lattice lengths are the unstrained crystal's, and the bare levels the strained film's.", "hse06_gap_eV": 5.57, "r2scan_rvv10_gap_without_spin_orbit_coupling_eV": 5.26, "spin_orbit_coupling_included": true, "bare_ionisation_energy_eV": 6.12, "bare_electron_affinity_eV": 0.56}, "fit": "5 cells of CsBr(110) on 12 of MoTe₂(0001), with [1-12] along [11-20], in 130.7 Å² and 204 atoms; the film is strained by +1.7% and −0.4% in the plane and −0.4% along its normal", "values": {"valence_offset_eV": -1.34, "conduction_offset_eV": 3.02, "work_of_separation_J_per_m2": 0.24, "shortest_distance_across_A": 3.76, "interface_dipole_eV": -0.35, "alignment": "straddling (type I), with the lower conduction edge in MoTe₂ and the higher valence edge in MoTe₂"}, "standard_errors": {}, "definitions": {"valence_offset_eV": "The film's valence edge less the substrate's.", "conduction_offset_eV": "The film's conduction edge less the substrate's.", "work_of_separation_J_per_m2": "The energy to part the interface into two relaxed slabs, with the film still strained.", "shortest_distance_across_A": "The shortest distance between an atom of the substrate and one of the film.", "interface_dipole_eV": "How far joining raises the film's levels against the substrate's, from where a common vacuum level puts them."}, "search": ["the learned potential PET-MAD, with D3's dispersion, relaxed 32 placings, and has a work of separation of 0.27 J/m² for this one", "MoTe₂ ends, before relaxing and in one cell of its face, in Te, Mo at 1.8 Å", "CsBr ends, before relaxing and in one cell of its face, in CsBr, CsBr at 3.0 Å"], "other_endings": [], "bonding": "shortest distance across 3.76 Å (Br–Te, the film's atom first); contacts within 1.17 times their covalent radii and 0.7 Å of both atoms' shortest: Cs–Te 7.7 per nm² at 3.86–4.34 Å", "structure": {"cell_A": [[-10.637, 0.0, 0.0], [3.546, -12.283, 0.0], [0.0, 0.0, 57.6]], "symbols": "Te Mo Te Te Mo Te Te Mo Te Te Mo Te Te Mo Te Te Mo Te Te Mo Te Te Mo Te Te Mo Te Te Mo Te Te Mo Te Te Mo Te Te Mo Te Te Mo Te Te Mo Te Te Mo Te Te Mo Te Te Mo Te Te Mo Te Te Mo Te Te Mo Te Te Mo Te Te Mo Te Te Mo Te Te Mo Te Te Mo Te Te Mo Te Te Mo Te Te Mo Te Te Mo Te Te Mo Te Te Mo Te Te Mo Te Te Mo Te Te Mo Te Te Mo Te Te Mo Te Te Mo Te Te Mo Te Te Mo Te Te Mo Te Te Mo Te Te Mo Te Te Mo Te Te Mo Te Te Mo Te Te Mo Te Te Mo Te Cs Br Cs Br Cs Br Cs Br Cs Br Cs Br Cs Br Cs Br Cs Br Cs Br Cs Br Cs Br Cs Br Cs Br Cs Br Cs Br Cs Br Cs Br Cs Br Cs Br Cs Br Cs Br Cs Br Cs Br Cs Br Cs Br Cs Br Cs Br Cs Br Cs Br", "substrate_atoms": 144, "positions_from_the_learned_potential_A": [[-3.55, -8.19, 7.0], [-5.33, -7.16, 8.79], [-3.55, -8.19, 10.59], [-5.32, -7.17, 14.06], [-3.55, -8.19, 15.86], [-5.32, -7.17, 17.65], [-3.55, -8.19, 21.18], [-5.32, -7.17, 22.98], [-3.55, -8.19, 24.77], [-5.31, -7.16, 28.25], [-3.54, -8.18, 30.05], [-5.31, -7.15, 31.83], [-5.32, -5.12, 7.0], [-7.1, -4.09, 8.79], [-5.32, -5.12, 10.59], [-7.09, -4.09, 14.06], [-5.32, -5.12, 15.86], [-7.09, -4.09, 17.65], [-5.32, -5.12, 21.18], [-7.09, -4.09, 22.98], [-5.32, -5.12, 24.77], [-7.09, -4.09, 28.25], [-5.31, -5.11, 30.04], [-7.09, -4.09, 31.84], [-7.1, -2.05, 7.0], [-8.87, -1.02, 8.79], [-7.1, -2.05, 10.59], [-8.86, -1.02, 14.06], [-7.09, -2.05, 15.86], [-8.86, -1.02, 17.65], [-7.09, -2.05, 21.18], [-8.86, -1.02, 22.98], [-7.09, -2.05, 24.77], [-8.86, -1.02, 28.26], [-7.09, -2.04, 30.05], [-8.85, -1.02, 31.84], [-0.0, -8.19, 7.0], [-1.78, -7.16, 8.79], [-0.01, -8.19, 10.59], [-1.77, -7.17, 14.06], [-0.0, -8.19, 15.86], [-1.77, -7.17, 17.65], [-0.0, -8.19, 21.18], [-1.77, -7.17, 22.98], [-0.0, -8.19, 24.77], [-1.77, -7.16, 28.26], [-0.0, -8.19, 30.05], [-1.77, -7.16, 31.84], [-1.78, -5.12, 7.0], [-3.55, -4.09, 8.79], [-1.78, -5.12, 10.59], [-3.55, -4.09, 14.06], [-1.77, -5.12, 15.86], [-3.55, -4.09, 17.65], [-1.77, -5.12, 21.18], [-3.55, -4.09, 22.98], [-1.77, -5.12, 24.77], [-3.53, -4.09, 28.25], [-1.76, -5.11, 30.06], [-3.54, -4.09, 31.84], [-3.55, -2.05, 7.0], [-5.33, -1.02, 8.79], [-3.55, -2.05, 10.59], [-5.32, -1.02, 14.06], [-3.55, -2.05, 15.86], [-5.32, -1.02, 17.65], [-3.55, -2.05, 21.18], [-5.32, -1.02, 22.98], [-3.55, -2.05, 24.77], [-5.32, -1.02, 28.25], [-3.55, -2.05, 30.04], [-5.31, -1.03, 31.84], [-1.78, -11.26, 7.0], [-3.55, -10.24, 8.79], [-1.78, -11.26, 10.59], [-3.55, -10.24, 14.06], [-1.77, -11.26, 15.86], [-3.55, -10.24, 17.65], [-1.77, -11.26, 21.18], [-3.55, -10.24, 22.98], [-1.77, -11.26, 24.77], [-3.54, -10.23, 28.26], [-1.77, -11.26, 30.05], [-3.54, -10.23, 31.84], [-7.1, -8.19, 7.0], [1.77, -7.16, 8.79], [-7.1, -8.19, 10.59], [1.77, -7.17, 14.06], [-7.09, -8.19, 15.86], [1.77, -7.17, 17.65], [-7.09, -8.19, 21.18], [1.77, -7.17, 22.98], [-7.09, -8.19, 24.77], [1.78, -7.16, 28.26], [-7.08, -8.19, 30.05], [1.78, -7.17, 31.82], [-8.87, -5.12, 7.0], [-0.01, -4.09, 8.79], [-8.87, -5.12, 10.59], [-0.0, -4.09, 14.06], [-8.86, -5.12, 15.86], [-0.0, -4.09, 17.65], [-8.86, -5.12, 21.18], [-0.0, -4.09, 22.98], [-8.86, -5.12, 24.77], [0.01, -4.09, 28.26], [-8.86, -5.11, 30.05], [0.01, -4.09, 31.86], [-0.0, -2.05, 7.0], [-1.78, -1.02, 8.79], [-0.01, -2.05, 10.59], [-1.77, -1.02, 14.06], [-0.0, -2.05, 15.86], [-1.77, -1.02, 17.65], [-0.0, -2.05, 21.18], [-1.77, -1.02, 22.98], [-0.0, -2.05, 24.77], [-1.76, -1.02, 28.26], [0.01, -2.05, 30.06], [-1.77, -1.02, 31.82], [1.77, -11.26, 7.0], [-0.01, -10.24, 8.79], [1.77, -11.26, 10.59], [-0.0, -10.24, 14.06], [1.77, -11.26, 15.86], [-0.0, -10.24, 17.65], [1.77, -11.26, 21.18], [-0.0, -10.24, 22.98], [1.77, -11.26, 24.77], [0.0, -10.24, 28.26], [1.78, -11.24, 30.05], [0.0, -10.24, 31.85], [-5.32, -11.26, 7.0], [-7.1, -10.24, 8.79], [-5.32, -11.26, 10.59], [-7.09, -10.24, 14.06], [-5.32, -11.26, 15.86], [-7.09, -10.24, 17.65], [-5.32, -11.26, 21.18], [-7.09, -10.24, 22.98], [-5.32, -11.26, 24.77], [-7.08, -10.23, 28.25], [-5.31, -11.25, 30.05], [-7.08, -10.23, 31.84], [-3.55, -6.36, 50.58], [-0.0, -7.59, 50.6], [-5.31, -3.9, 47.59], [-1.78, -5.14, 47.59], [-3.55, -6.36, 44.57], [-3.55, -2.68, 44.57], [-5.32, -3.9, 41.56], [-1.78, -5.13, 41.56], [-3.54, -6.37, 38.5], [-3.55, -2.69, 38.55], [-5.31, -3.91, 35.49], [-1.76, -5.13, 35.53], [-0.0, -11.27, 50.58], [-0.0, -0.22, 50.6], [-1.76, -8.81, 47.59], [1.76, -10.05, 47.59], [-0.0, -11.27, 44.57], [-0.0, -7.59, 44.57], [-1.78, -8.82, 41.56], [1.77, -10.05, 41.56], [0.01, -11.26, 38.51], [-0.0, -7.59, 38.54], [-1.75, -8.83, 35.49], [1.78, -10.04, 35.55], [-0.0, -3.9, 50.58], [-7.09, -5.13, 50.6], [-1.76, -1.44, 47.59], [-8.88, -2.68, 47.59], [-0.0, -3.9, 44.57], [-0.0, -0.22, 44.57], [-1.78, -1.45, 41.56], [-8.87, -2.68, 41.56], [0.01, -3.91, 38.52], [0.02, -0.22, 38.54], [-1.76, -1.46, 35.62], [-8.86, -2.68, 35.53], [-7.09, -8.82, 50.58], [-3.55, -10.05, 50.6], [1.78, -6.35, 47.59], [-5.33, -7.59, 47.59], [-7.09, -8.82, 44.57], [-7.09, -5.13, 44.57], [1.77, -6.36, 41.56], [-5.32, -7.59, 41.56], [-7.08, -8.82, 38.51], [-7.09, -5.12, 38.54], [1.77, -6.32, 35.58], [-5.32, -7.61, 35.6], [-7.09, -1.45, 50.58], [-3.55, -2.68, 50.6], [-5.31, -11.27, 47.59], [-5.33, -0.22, 47.59], [-7.09, -1.45, 44.57], [-3.55, -10.05, 44.57], [-5.32, -11.27, 41.56], [-5.32, -0.22, 41.56], [-7.09, -1.44, 38.5], [-3.54, -10.04, 38.53], [-5.32, -11.27, 35.46], [-5.3, -0.2, 35.6]], "relaxed_positions_A": [[-3.55, -8.19, 7.0], [-5.33, -7.16, 8.79], [-3.55, -8.19, 10.59], [-5.32, -7.17, 14.06], [-3.55, -8.19, 15.86], [-5.32, -7.17, 17.65], [-3.55, -8.19, 21.18], [-5.32, -7.17, 22.98], [-3.55, -8.19, 24.77], [-5.31, -7.16, 28.25], [-3.54, -8.18, 30.05], [-5.31, -7.15, 31.85], [-5.32, -5.12, 7.0], [-7.1, -4.09, 8.79], [-5.32, -5.12, 10.59], [-7.09, -4.09, 14.06], [-5.32, -5.12, 15.86], [-7.09, -4.09, 17.65], [-5.32, -5.12, 21.18], [-7.09, -4.09, 22.98], [-5.32, -5.12, 24.77], [-7.09, -4.09, 28.26], [-5.31, -5.12, 30.04], [-7.09, -4.09, 31.85], [-7.1, -2.05, 7.0], [-8.87, -1.02, 8.79], [-7.1, -2.05, 10.59], [-8.86, -1.02, 14.06], [-7.09, -2.05, 15.86], [-8.86, -1.02, 17.65], [-7.09, -2.05, 21.18], [-8.86, -1.02, 22.98], [-7.09, -2.05, 24.77], [-8.86, -1.02, 28.26], [-7.09, -2.04, 30.06], [-8.86, -1.01, 31.85], [-0.0, -8.19, 7.0], [-1.78, -7.16, 8.79], [-0.01, -8.19, 10.59], [-1.77, -7.17, 14.06], [0.0, -8.19, 15.86], [-1.77, -7.17, 17.65], [0.0, -8.19, 21.18], [-1.77, -7.17, 22.98], [0.0, -8.19, 24.77], [-1.77, -7.16, 28.27], [-0.0, -8.2, 30.06], [-1.77, -7.16, 31.85], [-1.78, -5.12, 7.0], [-3.55, -4.09, 8.79], [-1.78, -5.12, 10.59], [-3.55, -4.09, 14.06], [-1.77, -5.12, 15.86], [-3.55, -4.09, 17.65], [-1.77, -5.12, 21.18], [-3.55, -4.09, 22.98], [-1.77, -5.12, 24.77], [-3.54, -4.09, 28.26], [-1.76, -5.11, 30.06], [-3.54, -4.09, 31.84], [-3.55, -2.05, 7.0], [-5.33, -1.02, 8.79], [-3.55, -2.05, 10.59], [-5.32, -1.02, 14.06], [-3.55, -2.05, 15.86], [-5.32, -1.02, 17.65], [-3.55, -2.05, 21.18], [-5.32, -1.02, 22.98], [-3.55, -2.05, 24.77], [-5.32, -1.02, 28.26], [-3.55, -2.04, 30.05], [-5.32, -1.03, 31.85], [-1.78, -11.26, 7.0], [-3.55, -10.24, 8.79], [-1.78, -11.26, 10.59], [-3.55, -10.24, 14.06], [-1.77, -11.26, 15.86], [-3.55, -10.24, 17.65], [-1.77, -11.26, 21.18], [-3.55, -10.24, 22.98], [-1.77, -11.26, 24.77], [-3.54, -10.23, 28.27], [-1.76, -11.27, 30.06], [-3.54, -10.23, 31.85], [-7.1, -8.19, 7.0], [1.77, -7.16, 8.79], [-7.1, -8.19, 10.59], [1.77, -7.17, 14.06], [-7.09, -8.19, 15.86], [1.77, -7.17, 17.65], [-7.09, -8.19, 21.18], [1.77, -7.17, 22.98], [-7.09, -8.19, 24.77], [1.78, -7.16, 28.27], [-7.08, -8.19, 30.05], [1.78, -7.17, 31.83], [-8.87, -5.12, 7.0], [-0.01, -4.09, 8.79], [-8.87, -5.12, 10.59], [0.0, -4.09, 14.06], [-8.86, -5.12, 15.86], [0.0, -4.09, 17.65], [-8.86, -5.12, 21.18], [0.0, -4.09, 22.98], [-8.86, -5.12, 24.77], [0.0, -4.09, 28.26], [-8.87, -5.11, 30.06], [0.0, -4.09, 31.87], [-0.0, -2.05, 7.0], [-1.78, -1.02, 8.79], [-0.01, -2.05, 10.59], [-1.77, -1.02, 14.06], [0.0, -2.05, 15.86], [-1.77, -1.02, 17.65], [0.0, -2.05, 21.18], [-1.77, -1.02, 22.98], [0.0, -2.05, 24.77], [-1.76, -1.01, 28.27], [0.01, -2.05, 30.06], [-1.77, -1.01, 31.83], [1.77, -11.26, 7.0], [-0.01, -10.24, 8.79], [1.77, -11.26, 10.59], [0.0, -10.24, 14.06], [1.77, -11.26, 15.86], [0.0, -10.24, 17.65], [1.77, -11.26, 21.18], [0.0, -10.24, 22.98], [1.77, -11.26, 24.77], [0.0, -10.24, 28.26], [1.78, -11.24, 30.06], [-0.0, -10.24, 31.86], [-5.32, -11.26, 7.0], [-7.1, -10.24, 8.79], [-5.32, -11.26, 10.59], [-7.09, -10.24, 14.06], [-5.32, -11.26, 15.86], [-7.09, -10.24, 17.65], [-5.32, -11.26, 21.18], [-7.09, -10.24, 22.98], [-5.32, -11.26, 24.77], [-7.09, -10.23, 28.26], [-5.32, -11.26, 30.05], [-7.08, -10.23, 31.86], [-3.54, -6.36, 50.55], [0.0, -7.59, 50.57], [-5.3, -3.9, 47.55], [-1.78, -5.14, 47.56], [-3.54, -6.36, 44.53], [-3.54, -2.68, 44.53], [-5.32, -3.9, 41.52], [-1.77, -5.13, 41.52], [-3.54, -6.37, 38.52], [-3.55, -2.69, 38.53], [-5.31, -3.91, 35.56], [-1.77, -5.14, 35.5], [0.0, -11.27, 50.55], [0.0, -0.22, 50.57], [-1.76, -8.81, 47.55], [1.77, -10.05, 47.56], [0.0, -11.27, 44.53], [0.0, -7.59, 44.53], [-1.77, -8.82, 41.52], [1.78, -10.05, 41.52], [0.0, -11.26, 38.52], [-0.0, -7.59, 38.51], [-1.76, -8.83, 35.55], [1.78, -10.04, 35.49], [0.0, -3.9, 50.55], [-7.09, -5.14, 50.57], [-1.76, -1.44, 47.55], [-8.87, -2.68, 47.56], [0.0, -3.9, 44.53], [0.0, -0.22, 44.53], [-1.77, -1.45, 41.52], [-8.86, -2.68, 41.52], [0.01, -3.91, 38.53], [0.02, -0.22, 38.52], [-1.77, -1.47, 35.67], [-8.86, -2.68, 35.49], [-7.09, -8.82, 50.55], [-3.54, -10.05, 50.57], [1.79, -6.35, 47.55], [-5.33, -7.59, 47.56], [-7.09, -8.82, 44.53], [-7.09, -5.13, 44.53], [1.78, -6.36, 41.52], [-5.32, -7.59, 41.52], [-7.09, -8.83, 38.52], [-7.09, -5.12, 38.52], [1.77, -6.33, 35.63], [-5.32, -7.61, 35.58], [-7.09, -1.45, 50.55], [-3.54, -2.68, 50.57], [-5.3, -11.27, 47.55], [-5.33, -0.22, 47.56], [-7.09, -1.45, 44.53], [-3.54, -10.05, 44.53], [-5.32, -11.27, 41.52], [-5.32, -0.22, 41.52], [-7.09, -1.44, 38.51], [-3.54, -10.05, 38.51], [-5.32, -11.27, 35.51], [-5.31, -0.2, 35.56]], "largest_force_eV_per_A": 0.029}, "run_times": ["structure search with the learned potential PET-MAD and D3 (204 atoms): 119 s on 16 vCPUs (Intel Xeon).", "r²SCAN+rVV10 potentials and edges of a bulk crystal in our DFT code, 2 runs (2 to 6 atoms): 4 s each on 16 vCPUs (AMD EPYC, Intel Xeon).", "HSE06 band edges of a bulk crystal in our DFT code, 2 runs (2 to 6 atoms): 6 to 31 s each on 16 vCPUs (AMD EPYC, Intel Xeon).", "r²SCAN+rVV10 relaxation of a slab in our DFT code, 3 runs (60 to 204 atoms): 35 to 804 s each on 16 vCPUs (AMD EPYC).", "r²SCAN+rVV10 single point of a slab in our DFT code, 3 runs (60 to 204 atoms): 51 to 386 s each on 16 vCPUs (AMD EPYC, Intel Xeon)."]}